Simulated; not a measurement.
{"formula": "RbAsSe3", "space_group": "P2_1", "property": "effective masses", "method": {"name": "r²SCAN+rVV10 without spin–orbit coupling or phonons, as the bare bands' conductivity masses, averaged over each edge's carriers at 300 K", "program": "The DFT code and BoltzTraP2 26.3.1", "known_error": "In our tests against HSE06 with spin–orbit coupling, r²SCAN's mean masses were 8% off for the electrons of 12 semiconductors and 13% off for the holes of nine, which were mostly too light."}, "notes": ["A carrier's mass is the harmonic mean over directions.", "The distance to the next band is the least at one k-point, among the states within 0.1 eV of the edge.", "Coordinates of k are in the reciprocal axes of the conventional cell.", "The remaining notes are on the crystal's structure and ground state.", "The gap in r²SCAN+rVV10 is typically 20 to 30% too narrow, by our tests."], "values": {"electron_mass_mₑ": 0.51, "electron_masses_by_direction_mₑ": {"at 19° from the normal to the bc plane": 0.36, "along b": 0.45, "at 19° from c": 1.1}, "electron_density_of_states_mass_mₑ": 0.84, "effective_density_of_conduction_states_at_300_K_per_cm3": 1.9e+19, "conduction_bottom_at": "near k = (0.3, 0, −0.47)", "distance_to_the_next_conduction_band_eV": 0.3, "hole_mass_mₑ": 1.5, "hole_masses_by_direction_mₑ": {"at 6° from [101]": 0.97, "along b": 1.2, "at 22° from [10−1]": 5.0}, "hole_density_of_states_mass_mₑ": 2.5, "effective_density_of_valence_states_at_300_K_per_cm3": 1e+20, "valence_top_at": "near k = (0.27, 0, −0.54)", "distance_to_the_next_valence_band_eV": 0.27}, "structure": {"cell": {"a": 4.975, "b": 7.738, "c": 8.202, "beta": 99.94}, "sites": [["Rb", "2a", 0.0611, 0, 0.1832], ["As", "2a", 0.2822, 0.0413, 0.7601], ["Se", "2a", 0.0868, 0.3908, 0.4253], ["Se", "2a", 0.4158, 0.6075, 0.4455], ["Se", "2a", 0.4869, 0.818, 0.9166]], "relaxed_in": "r²SCAN+rVV10", "starting_structure": "a guess, made by putting other elements into another crystal's structure, and relaxing or resizing it with learned potentials"}, "ground_state": {"method": "r²SCAN+rVV10", "program": "dft", "energy_above_hull_meV_per_atom": 0, "magnetic_order": "none"}, "run_times": {"this_property": ["r²SCAN+rVV10 single point with band energies, 6 runs (10 atoms, 36 k-points): from 8 s (bands at 58 k-points) to 37 s (bands at 320 k-points) on 16 vCPUs (AMD EPYC), summing to 2.0 min.", "r²SCAN+rVV10 single point with band energies (10 atoms, 36 k-points, bands at 2 k-points): 16 s on 4 vCPUs (Intel Xeon).", "BoltzTraP2, band interpolation and Boltzmann transport (10 atoms, 4 bands, 810 irreducible k-points): 22 s on 4 vCPUs (AMD EPYC).", "Together these used 34 vCPU-minutes."]}}